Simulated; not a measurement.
{"formula": "Pb4Y3BiO14", "space_group": "R-3m", "property": "orbital make-up of the electronic states", "method": {"name": "r²SCAN, with Löwdin's projections of the states", "program": "our DFT code", "known_error": "In our tests on 61 crystals, our DFT code and VASP agreed within 0.05 eV on a centre and 1 point on a share nine times in ten, but another choice of orbitals often changes a share by 10 to 60% of itself, and typically moves a centre by 0.1 eV, or by 0.3 for an early metal's d and 0.7 for a metal's p."}, "notes": ["Our DFT code projects the states on free atoms' orbitals, made orthogonal by Löwdin's method, and our own script averages over energy, so counts and shares are approximate.", "A shell's centre is the mean energy of the middle 80% of its filled states, over all its element's atoms, and its marks are the means around their 10% and 90% points. Its count includes its share of the bonds, so a formally empty shell has one too.", "What a shell has below the lowest energy that is counted, as in the 2s bands of N, O and F, is left out, so its count can be short.", "Energies are from the valence-band top, and states are counted down to −12 eV, or −17 for Pb 6s and Bi 6s. A shell may have gaps between its marks, so its centre is a mean and needn't be a level. Weight in a distant band can pull a mark far out, and the centre too.", "The shares of the highest filled and the lowest empty state are means over any states that are degenerate with them. Those within 0.3 eV can differ, since a flatter band nearby can outweigh that state.", "The rest of the states lies in shells that aren't named, such as most elements' outer s, or in no orbital, as between the atoms. Most metals' empty p shells aren't projected on, so their neighbours' counts and shares take in part of that weight.", "The d shell of Y is wide enough to take in part of the neighbours' states, so its weight in the filled states can be too high.", "These states are calculated without spin–orbit coupling, which would split Bi 6p and Pb 6p.", "The remaining notes are on the crystal's structure and ground state.", "The gap in r²SCAN is typically 20 to 30% too narrow, by our tests."], "structure": {"cell": {"a": 7.592, "c": 18.523}, "sites": [["Pb", "3a", 0, 0, 0], ["Pb", "9d", 0.5, 0, 0.5], ["Y", "9e", 0.5, 0, 0], ["Bi", "3b", 0, 0, 0.5], ["O", "6c", 0, 0, 0.3708], ["O", "18h", 0.1454, 0.8546, 0.2004], ["O", "18h", 0.1474, 0.8526, 0.9488]], "relaxed_in": "r²SCAN", "starting_structure": "a guess, made by putting other elements into another crystal's structure, and relaxing or resizing it with learned potentials"}, "values": {"filled_shells": {"Pb 6s": {"electrons_per_atom": 0.9, "centre_eV": -7.06, "lower_mark_eV": -8.5, "upper_mark_eV": -5.2}, "Pb 6p": {"electrons_per_atom": 0.9, "centre_eV": -3.53, "lower_mark_eV": -4.7, "upper_mark_eV": -1.8}, "Y 4d": {"electrons_per_atom": 1.1, "centre_eV": -2.51, "lower_mark_eV": -4.3, "upper_mark_eV": -1.1}, "Bi 6s": {"electrons_per_atom": 1.9, "centre_eV": -8.02, "lower_mark_eV": -9.3, "upper_mark_eV": -0.3}, "Bi 6p": {"electrons_per_atom": 1.2, "centre_eV": -3.4, "lower_mark_eV": -4.4, "upper_mark_eV": -2.1}, "O 2p": {"electrons_per_atom": 4.9, "centre_eV": -2.15, "lower_mark_eV": -4.7, "upper_mark_eV": -0.6}}, "shares_within_0.3_eV_of_the_valence_band_top_percent": {"O 2p": 87, "Bi 6s": 7, "Y 4d": 2, "the rest": 3}, "shares_within_0.3_eV_of_the_conduction_band_bottom_percent": {"O 2p": 45, "Pb 6s": 30, "Bi 6s": 3, "Y 4d": 2, "Pb 6p": 1, "the rest": 19}, "shares_of_the_highest_filled_state_percent": {"O 2p": 82, "Bi 6s": 16, "the rest": 3}, "shares_of_the_lowest_empty_state_percent": {"O 2p": 42, "Pb 6s": 29, "Bi 6s": 4, "Y 4d": 3, "the rest": 22}}, "ground_state": {"method": "r²SCAN", "program": "our DFT code", "energy_above_hull_meV_per_atom": 4, "magnetic_order": "none"}, "run_times": {"this_property": ["Our DFT code, r²SCAN single point with density of states (22 atoms, 4×4×4 k-mesh, 9×9×9 k-mesh for the density of states): 36 s on 16 vCPUs (Intel Xeon)."]}}